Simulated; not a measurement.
{"formula": "Cs2AgInAt6", "space_group": "Fm-3m", "property": "electric field gradients and quadrupole couplings", "method": {"name": "r²SCAN+rVV10", "program": "dft", "known_error": "In our tests on 74 crystals, 83 quadrupole couplings of various elements lay typically 10% from the measured ones, and within 25% four times in five, though small ones can be far off."}, "notes": ["The gradients are for atoms at rest. Vzz is the tensor's principal value of largest size.", "Spin–orbit coupling is left out, which can move the gradients at and beside In and At. In our tests it moved some heavy elements' by next to nothing, and Bi's in Bi₂Se₃ by over half.", "We haven't compared a gradient at At with measurement, so the known error doesn't cover it.", "The remaining notes are on the crystal's structure and ground state.", "Nearly all the compounds of At from which the hull is built are copies of like elements' compounds, so a missing competing phase is likelier than usual.", "Spin–orbit coupling, left out unless a result names it, is strong in At. In our r²SCAN tests it raised four astatides' formation energies by 0.2 eV per At atom, lowered KAtF₄'s by as much, and narrowed the astatides' gaps by up to 0.9 eV."], "caution": "The crystal's structure or ground state is in some doubt; see the notes after the results.", "values": {"sites": {"Cs": {"Vzz_1e21_V_per_m2": 0.0}, "Ag": {"Vzz_1e21_V_per_m2": 0.0}, "In": {"Vzz_1e21_V_per_m2": 0.0}, "At": {"Vzz_1e21_V_per_m2": 113, "asymmetry": 0.0, "Vzz_axis": "along ⟨100⟩ (along its bonds to Ag and In)"}}}, "structure": {"cell": {"a": 12.105}, "sites": [["Cs", "8c", 0.25, 0.25, 0.25], ["Ag", "4a", 0, 0, 0], ["In", "4b", 0.5, 0.5, 0.5], ["At", "24e", 0.2498, 0, 0]], "relaxed_in": "r²SCAN+rVV10", "starting_structure": "a guess, made by putting other elements into another crystal's structure, with its cell estimated from like compounds, by learned potentials and a fit to DFT's volumes"}, "ground_state": {"method": "r²SCAN+rVV10", "program": "dft", "energy_above_hull_meV_per_atom": 30, "magnetic_order": "none"}, "notes_on_the_results": {"notes": ["Among the atoms of At, Vzz lies along 3 different directions.", "By Löwdin's projections, At's p orbital along the axis of Vzz holds 1.53 electrons, and the two across it 1.87 each on average. These counts move charge from anions to cations, so they compare only between sites with like neighbours, and to about 0.03 electron. In our tests such counts followed large changes of a gradient, but not always those of about 10%.", "The remaining notes are on the crystal's structure and ground state.", "The ground state's bands, in r²SCAN+rVV10, touch or overlap only slightly, and that functional can close a real gap.", "Spin–orbit coupling takes the ground state's density of states at the Fermi level from 0.16 to 0.09 per eV per atom."]}, "run_times": {"this_property": ["r²SCAN+rVV10 single point with electric field gradients (10 atoms, 1,024 k-points): 9 s on 16 vCPUs (AMD EPYC).", "r²SCAN+rVV10 single point with electric field gradients (10 atoms, 432 k-points): 58 s on 4 vCPUs (Intel Xeon).", "r²SCAN+rVV10 single point (10 atoms, 6×6×6 k-mesh): 93 s on 4 vCPUs (Intel Xeon).", "Together these used 12 vCPU-minutes."]}}